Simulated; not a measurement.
{"series": "The cleavage of fcc crystals on (1 1 1), with Ga on their sites, 1 in 4 cells", "what_changes": "the crystal", "about": "These values are gathered from the members' own records, and the series may have further members that aren't given here. A pair of members is compared in the methods that have both. The methods disagree on it if two put it in opposite orders, each by more than any stated margin, and it's otherwise too close to tell if one is within that margin. Signs are counted likewise. A percentage is null where the mean size is within the margin. Agreement between methods doesn't show that they're right.", "quantities": [{"quantity": "the change in the relaxed work of separation, in eV for each guest", "methods_and_checks": ["The work of separation is the energy to part the crystal at a cut, per unit area, and so is the sum of the two new faces' energies. The rigid one moves the two sides apart with no atom relaxed, and the traction is its slope with the opening. The relaxed work's change for each guest is the guest's energy on the new face less that in the crystal, which is the segregation energy in Rice and Wang's theory of embrittlement. A negative one weakens the crystal. The number of guests is fixed, as in a fast fracture, and every cell is neutral. r²SCAN relaxed a member in VASP 6.6.1 (a patched build), and any other functional is a single point on its structures, strained to its own lattice but for HSE06 and r²SCAN+rVV10. On the cases calculated so far, the main method missed its check against published measurements, most of them taken from abstracts or at second hand: against solutes' measured enthalpies of segregation to elements' surfaces, the sign was right in 63 of 69. The size was off by 85% (0.33 eV) at the median of 30, and typically 1.7 times the measured one, and the order was right in 87% of the pairs whose measurements differ by over 30%."], "members": [{"member": "Al", "r2SCAN": -0.26, "PBEsol": -0.2, "RPBE": -0.26, "r2SCAN+rVV10": -0.24}, {"member": "Cu", "r2SCAN": -0.56, "PBEsol": -0.53, "RPBE": -0.42, "r2SCAN+rVV10": -0.58}, {"member": "Ir", "r2SCAN": -0.55, "PBEsol": -0.62, "RPBE": -0.55, "r2SCAN+rVV10": -0.61}], "agreement": {"margin": 0.03, "all methods": {"on_each_member's_sign": {"agree": 3, "disagree": 0}, "on_each_pair's_order": {"agree": 2, "disagree": 0, "too_close_to_tell": 1}}, "PBEsol against r2SCAN": {"on_each_member's_sign": {"agree": 3, "disagree": 0}, "on_each_pair's_order": {"agree": 2, "disagree": 0, "too_close_to_tell": 1}, "mean_difference": 0.00667, "mean_absolute_difference_as_percent_of_the_mean_size": 11.7, "mean_absolute_difference_in_changes_between_members_as_percent_of_their_mean_size": 43.3}, "RPBE against r2SCAN": {"on_each_member's_sign": {"agree": 3, "disagree": 0}, "on_each_pair's_order": {"agree": 2, "disagree": 0, "too_close_to_tell": 1}, "mean_difference": 0.0467, "mean_absolute_difference_as_percent_of_the_mean_size": 10.2, "mean_absolute_difference_in_changes_between_members_as_percent_of_their_mean_size": 46.7}, "r2SCAN+rVV10 against r2SCAN": {"on_each_member's_sign": {"agree": 3, "disagree": 0}, "on_each_pair's_order": {"agree": 2, "disagree": 0, "too_close_to_tell": 1}, "mean_difference": -0.02, "mean_absolute_difference_as_percent_of_the_mean_size": 7.3, "mean_absolute_difference_in_changes_between_members_as_percent_of_their_mean_size": 26.7}}}, {"quantity": "the change in the peak of the rigid traction, in per cent", "methods_and_checks": ["The work of separation is the energy to part the crystal at a cut, per unit area, and so is the sum of the two new faces' energies. The rigid one moves the two sides apart with no atom relaxed, and the traction is its slope with the opening. The relaxed work's change for each guest is the guest's energy on the new face less that in the crystal, which is the segregation energy in Rice and Wang's theory of embrittlement. A negative one weakens the crystal. The number of guests is fixed, as in a fast fracture, and every cell is neutral. r²SCAN relaxed a member in VASP 6.6.1 (a patched build), and any other functional is a single point on its structures, strained to its own lattice but for HSE06 and r²SCAN+rVV10. On the cases calculated so far, the main method missed its check against published measurements, most of them taken from abstracts or at second hand: against solutes' measured enthalpies of segregation to elements' surfaces, the sign was right in 63 of 69. The size was off by 85% (0.33 eV) at the median of 30, and typically 1.7 times the measured one, and the order was right in 87% of the pairs whose measurements differ by over 30%."], "members": [{"member": "Al", "r2SCAN": -9.1, "PBEsol": -6.4, "RPBE": -9.4, "r2SCAN+rVV10": -8.4}, {"member": "Cu", "r2SCAN": -9.4, "PBEsol": -9.4, "RPBE": -9.7, "r2SCAN+rVV10": -8.8}, {"member": "Ir", "r2SCAN": -7.4, "PBEsol": -8.6, "RPBE": -8.9, "r2SCAN+rVV10": -7.3}], "agreement": {"margin": 1.0, "all methods": {"on_each_member's_sign": {"agree": 3, "disagree": 0}, "on_each_pair's_order": {"agree": 0, "disagree": 1, "too_close_to_tell": 2}}, "PBEsol against r2SCAN": {"on_each_member's_sign": {"agree": 3, "disagree": 0}, "on_each_pair's_order": {"agree": 0, "disagree": 1, "too_close_to_tell": 2}, "mean_difference": 0.5, "mean_absolute_difference_as_percent_of_the_mean_size": 15.1, "mean_absolute_difference_in_changes_between_members_as_percent_of_their_mean_size": 195.0}, "RPBE against r2SCAN": {"on_each_member's_sign": {"agree": 3, "disagree": 0}, "on_each_pair's_order": {"agree": 0, "disagree": 0, "too_close_to_tell": 3}, "mean_difference": -0.7, "mean_absolute_difference_as_percent_of_the_mean_size": 8.1, "mean_absolute_difference_in_changes_between_members_as_percent_of_their_mean_size": 60.0}, "r2SCAN+rVV10 against r2SCAN": {"on_each_member's_sign": {"agree": 3, "disagree": 0}, "on_each_pair's_order": {"agree": 2, "disagree": 0, "too_close_to_tell": 1}, "mean_difference": 0.467, "mean_absolute_difference_as_percent_of_the_mean_size": 5.4, "mean_absolute_difference_in_changes_between_members_as_percent_of_their_mean_size": 30.0}}}]}